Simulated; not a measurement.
{"formula": "BaPd4Pt", "space_group": "Cmmm", "property": "Bader charges", "method": {"name": "r²SCAN, with Bader's analysis of the density", "program": "our DFT code", "known_error": "In our tests on over 100 crystals, our DFT code's and VASP's mean charges of an element differed by 0.01 e in the median, and by about 0.3 e at most, in perchlorates, where our DFT code's match a calculation with all the electrons."}, "notes": ["A Bader charge is not an oxidation state: in a salt it's usually smaller, and in an alloy it also counts how the atoms share the space.", "Our own script averages the atoms' charges, and gives any maximum of the density on a bond between two like atoms of a non-metal or metalloid to those atoms.", "Electrons between the atoms, as in an electride, count as an atom's unless the density has a maximum there.", "The values leave out spin–orbit coupling."], "values": {"mean_charges_e": {"Ba": 1.32, "Pd": -0.21, "Pt": -0.5}, "mean_basin_volumes_Å3": {"Ba": 23.2, "Pd": 17.9, "Pt": 20.9}}, "structure": {"cell": {"a": 5.573, "b": 9.49, "c": 4.374}, "sites": [["Ba", "2a", 0, 0, 0], ["Pd", "4f", 0.25, 0.25, 0.5], ["Pd", "4i", 0, 0.3363, 0], ["Pt", "2c", 0.5, 0, 0.5]], "relaxed_in": "r²SCAN", "starting_structure": "a guess, made by putting other elements into another crystal's structure, and relaxing or resizing it with learned potentials"}, "ground_state": {"method": "r²SCAN", "program": "our DFT code", "energy_above_hull_meV_per_atom": 0, "magnetic_order": "none"}, "run_times": {"this_property": ["Our DFT code, r²SCAN single point with Bader charges (6 atoms, 756 k-points): 25 s on 4 vCPUs (AMD EPYC)."]}}